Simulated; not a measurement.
{"series": "Adsorption of AlMe3 on Si(100)", "what_changes": "how the surface is ended", "about": "These values are gathered from the members' own records, and the series may have further members that aren't given here. A pair of members is compared in the methods that have both. The methods disagree on it if two put it in opposite orders, each by more than any stated margin, and it's otherwise too close to tell if one is within that margin. Signs are counted likewise. A percentage is null where the mean size is within the margin. Agreement between methods doesn't show that they're right.", "quantities": [{"quantity": "adsorption energy, in eV", "methods_and_checks": ["Plane-wave PAW DFT, with one adsorbate in a periodic slab's cell. A learned potential proposed the poses, r²SCAN+rVV10 relaxed the best, and the other functionals took its lowest structure, which they relaxed again on metals and left as it was elsewhere, so another form may be lower in them. Each value is for the lowest structure found in which the adsorbate stays whole, counted from the clean slab and the free adsorbate, and is negative for binding. A member that reacted in every start, or in effect in its lowest structure, is missing. Reactions weren't searched for and no barrier was calculated, so a member with no remark on a lower product may be only metastable too. Members can also differ in their cell, as each one's coverage shows, and unlike surfaces in their slab's thickness and in how fully they're ended."], "members": [{"member": "Si(100)-(2×1), with one Br on each dimer atom", "note": "0.8 per nm²; Al partly bonded to the surface's Br at 3.06 Å; counted from the monomer, though its vapour can be largely dimers; the search also met a lower product of a reaction, at -1.48 eV in r²SCAN+rVV10; its class is unchecked against measurements", "r²SCAN+rVV10": -0.44, "rev-vdW-DF2": -0.38, "RPBE-D3": -0.38, "HSE06-D3": -0.5, "ωB97M-V": -0.48}, {"member": "Si(100)-(2×1), with one Cl on each dimer atom", "note": "0.8 per nm²; no bond to the surface; counted from the monomer, though its vapour can be largely dimers; the search also met a lower product of a reaction, at -1.43 eV in r²SCAN+rVV10; its class is unchecked against measurements", "r²SCAN+rVV10": -0.38, "rev-vdW-DF2": -0.34, "RPBE-D3": -0.31, "HSE06-D3": -0.43, "ωB97M-V": -0.42}, {"member": "Si(100)-(2×1), with one F on each dimer atom", "note": "0.8 per nm²; Al bonded to the surface's F at 2.07 Å; counted from the monomer, though its vapour can be largely dimers; the search also met a lower product of a reaction, at -2.27 eV in r²SCAN+rVV10; its class is unchecked against measurements", "r²SCAN+rVV10": -0.63, "rev-vdW-DF2": -0.47, "RPBE-D3": -0.28, "HSE06-D3": -0.61, "ωB97M-V": -0.69}, {"member": "Si(100)-(2×1), with one H on each dimer atom", "note": "0.8 per nm²; Al partly bonded to the surface's H at 2.00 Å; counted from the monomer, though its vapour can be largely dimers; its class is unchecked against measurements", "r²SCAN+rVV10": -0.51, "rev-vdW-DF2": -0.49, "RPBE-D3": -0.44, "HSE06-D3": -0.64, "ωB97M-V": -0.58}, {"member": "Si(100)-(2×1), with one NH₂ and one H on each dimer, and every NH₂ on the same side of the row", "note": "0.8 per nm²; Al bonded to the surface's N at 2.04 Å; counted from the monomer, though its vapour can be largely dimers; its class is unchecked against measurements", "r²SCAN+rVV10": -1.36, "rev-vdW-DF2": -1.22, "RPBE-D3": -1.19, "HSE06-D3": -1.42, "ωB97M-V": -1.38}, {"member": "Si(100)-(2×1), with one OH and one H on each dimer, and every OH on the same side of the row", "note": "0.8 per nm²; Al bonded to the surface's O at 1.95 Å; counted from a metastable form of the clean slab; counted from the monomer, though its vapour can be largely dimers; the search also met a lower product of a reaction, at -1.91 eV in r²SCAN+rVV10; its class is unchecked against measurements", "r²SCAN+rVV10": -1.3, "rev-vdW-DF2": -1.15, "RPBE-D3": -1.03, "HSE06-D3": -1.31, "ωB97M-V": -1.34}], "agreement": {"margin": 0.05, "all methods": {"on_each_member's_sign": {"agree": 6, "disagree": 0}, "on_each_pair's_order": {"agree": 10, "disagree": 2, "too_close_to_tell": 3}}, "rev-vdW-DF2 against r²SCAN+rVV10": {"on_each_member's_sign": {"agree": 6, "disagree": 0}, "on_each_pair's_order": {"agree": 13, "disagree": 0, "too_close_to_tell": 2}, "mean_difference": 0.095, "mean_absolute_difference_as_percent_of_the_mean_size": 12.3, "mean_absolute_difference_in_changes_between_members_as_percent_of_their_mean_size": 14.6}, "RPBE-D3 against r²SCAN+rVV10": {"on_each_member's_sign": {"agree": 6, "disagree": 0}, "on_each_pair's_order": {"agree": 12, "disagree": 2, "too_close_to_tell": 1}, "mean_difference": 0.165, "mean_absolute_difference_as_percent_of_the_mean_size": 21.4, "mean_absolute_difference_in_changes_between_members_as_percent_of_their_mean_size": 28.3}, "HSE06-D3 against r²SCAN+rVV10": {"on_each_member's_sign": {"agree": 6, "disagree": 0}, "on_each_pair's_order": {"agree": 14, "disagree": 0, "too_close_to_tell": 1}, "mean_difference": -0.0483, "mean_absolute_difference_as_percent_of_the_mean_size": 7.1, "mean_absolute_difference_in_changes_between_members_as_percent_of_their_mean_size": 12.0}, "ωB97M-V against r²SCAN+rVV10": {"on_each_member's_sign": {"agree": 6, "disagree": 0}, "on_each_pair's_order": {"agree": 14, "disagree": 0, "too_close_to_tell": 1}, "mean_difference": -0.045, "mean_absolute_difference_as_percent_of_the_mean_size": 5.8, "mean_absolute_difference_in_changes_between_members_as_percent_of_their_mean_size": 4.1}}}]}